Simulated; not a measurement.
{"formula": "Fr2PS5", "space_group": "P-1", "property": "relaxed structure and formation energy", "method": {"name": "r²SCAN+rVV10", "program": "dft", "known_error": "On compounds with a large volume per atom in our tests, it missed measured formation enthalpies by 0.06 eV per atom and volumes by 1.7% on average."}, "notes": ["A learned potential took the relaxation's first steps, and DFT finished it. No distortion of lower symmetry was looked for, except any that an order of spins or orbitals brings, so the crystal may be unstable against one.", "The values with spin–orbit coupling rest on a further run, with no atom moved. All the others leave it out.", "The hull is built from a list of measured and predicted phases of these elements, in the same method. Most of those were relaxed by a learned potential and then loosely by DFT, which in a few left the potential's cell as it was.", "A label such as Fr1 counts that element's sites, in the structure's order.", "Our list of phases has no other structure of this formula, so none was compared.", "Nearly all the compounds of Fr from which the hull is built are copies of like elements' compounds, so a missing competing phase is likelier than usual.", "Francium has no stable isotope, so this crystal is radioactive.", "The gap in r²SCAN+rVV10 is typically 20 to 30% too narrow, by our tests."], "values": {"formation_energy_eV_per_atom": -0.879, "energy_above_hull_meV_per_atom": 0, "band_gap_eV": 2.42, "gap_is_direct": false, "least_direct_gap_eV": 2.49, "density_g_per_cm3": 4.17, "volume_Å3_per_atom": 31.7, "magnetic_order": "none", "formation_energy_with_spin_orbit_eV_per_atom": -0.88, "band_gap_with_spin_orbit_eV": 2.42, "least_direct_gap_with_spin_orbit_eV": 2.48, "dimensions_of_bonding": 3, "is_polar": false, "nearest_neighbours_Å": {"P–S": 2.0, "S–S": 2.01, "Fr–S": 3.56}, "neighbours": {"Fr1": "10 S at 3.62 to 4.16 Å [1 more S at 4.58 Å]", "Fr2": "9 S at 3.56 to 3.95 Å", "P": "4 S at 2.00 to 2.22 Å", "S1 and S2": "1 P at 2.01 to 2.02 Å and 5 Fr at 3.62 to 4.16 Å", "S3": "1 P at 2.00 Å and 4 Fr at 3.56 to 3.74 Å", "S4": "2 S at 2.01 and 2.17 Å (103° apart) and 2 Fr at 3.71 and 3.76 Å", "S5": "1 S at 2.01 Å, 1 P at 2.22 Å (S–S–P 109°) and 3 Fr (1 at 3.67, 1 at 3.74 and 1 at 3.90 Å)"}, "shortest_distances_of_other_pairs_Å": {"Fr–P": 4.06}, "lowest_mixture_of_other_formulas": [{"formula": "Fr3PS4", "space_group": "Pnma", "share_of_atoms": 0.5, "formation_energy_eV_per_atom": -1.189, "structure_is_by_analogy": true}, {"formula": "Fr2P2S6", "space_group": "Immm", "share_of_atoms": 0.312, "formation_energy_eV_per_atom": -0.819, "structure_is_by_analogy": true}, {"formula": "S", "share_of_atoms": 0.188}], "energy_above_that_mixture_meV_per_atom": -28}, "structure": {"cell": {"a": 7.163, "b": 7.253, "c": 9.795, "alpha": 87.22, "beta": 87.63, "gamma": 87.12}, "sites": [["Fr", "2i", 0.1874, 0.3455, 0.3511], ["Fr", "2i", 0.2236, 0.7798, 0.97], ["P", "2i", 0.2577, 0.2829, 0.772], ["S", "2i", 0.0359, 0.163, 0.703], ["S", "2i", 0.2731, 0.2781, 0.9781], ["S", "2i", 0.3148, 0.5216, 0.672], ["S", "2i", 0.4167, 0.8956, 0.4597], ["S", "2i", 0.4923, 0.9052, 0.2592]], "relaxed_in": "r²SCAN+rVV10", "before_relaxation": {"source": "a guess, made by putting other elements into another crystal's structure, with its cell estimated from like compounds, by learned potentials and a fit to DFT's volumes", "space_group": "P-1", "cell": {"a": 7.294, "b": 7.42, "c": 9.972, "alpha": 86.88, "beta": 86.81, "gamma": 85.03}, "sites": [["Fr", "2i", 0.1906, 0.3452, 0.3616], ["Fr", "2i", 0.2317, 0.7793, 0.9736], ["P", "2i", 0.2541, 0.2863, 0.7749], ["S", "2i", 0.0324, 0.1776, 0.7067], ["S", "2i", 0.2668, 0.276, 0.9803], ["S", "2i", 0.3103, 0.5239, 0.677], ["S", "2i", 0.4196, 0.8992, 0.4594], ["S", "2i", 0.498, 0.9086, 0.2581]]}}, "notes_on_the_results": {"notes": ["The formation energy is relative to bcc Fr (a calculated form, as the solid has never been made), black P (measured enthalpies usually start from red P or else from white P, which lies higher) and orthorhombic S₈.", "The relaxed crystal is itself among the listed phases, one built by analogy with a form of Cs₂PSe₅.", "No moments survive from a start with parallel spins.", "The band gap is indirect, from the zone-boundary point k = (0.5, 0, 0.5) to Γ. The least direct gap lies at Γ. Here k is in the reciprocal axes of the conventional cell."]}, "run_times": {"relaxation_and_ground_state": ["The learned potential PET-MAD, first guess at the structure, which DFT may not use (16 atoms): 14 s on 4 vCPUs (AMD EPYC).", "r²SCAN+rVV10 single point, 2 runs (16 atoms): 40 s (80 k-points) and 67 s (24 k-points, spin-polarised) on 16 vCPUs (Intel Xeon).", "r²SCAN+rVV10 single point (16 atoms, 18 k-points): 55 s on 4 vCPUs (Intel Xeon).", "r²SCAN+rVV10 relaxation (16 atoms, 24 k-points, 10 steps): 3.2 min on 16 vCPUs (Intel Xeon).", "r²SCAN+rVV10 single point with band energies, 2 runs (16 atoms, 24 k-points): 26 s (bands at 14 k-points) and 50 s (bands at 88 k-points) on 16 vCPUs (Intel Xeon).", "r²SCAN+rVV10+SOC single point with band energies (16 atoms, 18 k-points, bands at 14 k-points): 96 s on 16 vCPUs (Intel Xeon).", "Together these used 2.2 vCPU-hours."]}}